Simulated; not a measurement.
{"material": "Fm-3m LiI(100) on F-43m InAs(100)", "family": "junctions of semiconductors and insulators", "design": {"substrate": "InAs", "film": "LiI", "fit": 1}, "method": "One abrupt interface between two stoichiometric slabs in vacuum, at 0 K, with the film strained to the substrate. Indices are on the axes of each space group's standard setting. Each crystal was relaxed beforehand in r²SCAN+rVV10 in VASP. The learned potential PET-MAD ranked its faces and endings, and with D3 chose the arrangement, and but for magnetic metals and some other magnets set the film's thinning and inner displacements and each slab's far face, which DFT holds as they are. r²SCAN+rVV10 in our DFT code (PAW, 480 eV, dipole correction) relaxed up to 6 Å on each side of the interface, and the same atoms of each slab alone, for up to three pairs of endings. The values are those of the pair with the highest work of separation less the cost of its two cuts, which is the potential's less what the bare slabs gain in DFT. Band edges are those of the unstrained bulk crystals in HSE06, plus any spin–orbit shift from r²SCAN in VASP, lined up by the atoms' potentials in each slab's middle, and followed to the interface along any field there.", "check_against_measurements": {"summary": "The valence offsets were compared with published measurements on 103 pairs, whatever face was measured, and the conduction offsets on 40, many of them derived from measured gaps. They were 0.91 and 0.93 eV off (root mean square). Half of the valence offsets were within 0.38 eV, but 19 missed by over 1 eV, and the worst by 3.9 eV. Sorted afterwards, those with a face that is said to be made neutral by a partly filled plane, or with a warning of a field, did no better than predicting no change, and those with a gap of over 6 eV were about 1.2 eV off. The work and the dipole are unchecked. About a fifth of the library was added after this comparison: most of its magnets, ordered alloys and semimetals, every crystal of over 24 atoms, and those with Pr, Nd or a noble gas.", "properties": {"valence offset": {"bar": "missed, with a mean error in a change of 0.92 eV, against a bar of 0.35 and 1.76 for predicting no change", "least_change_taken_as_resolved": "0.95 eV"}, "conduction offset": {"bar": "missed, with a mean error in a change of 0.70 eV, against a bar of 0.35 and 1.42 for predicting no change", "least_change_taken_as_resolved": "0.95 eV"}}}, "known_limit": "Our DFT code often warns that a k-mesh, which is shifted off Γ, lacks the crystal's symmetry. For 107 bulk crystals with that warning, the HSE06 gaps were within 0.1 eV of VASP's. Its effect on the slabs is untested.", "warnings": ["Nothing tests how far the two crystals would react in time, or whether this interface could be grown. Other faces, endings or oxygen contents can give very different values."], "caution": "Some of these results are doubtful; see the notes after them.", "substrate": {"formula": "InAs", "space_group": "F-43m", "lattice_lengths_A": [6.088, 6.088, 6.088], "face": "(100)", "cells_in_the_ending": 2, "outer_planes_before_relaxing": "In, As₂ at 1.5 Å", "on_the_relaxed_bare_face": "each element's outermost atom lies at a depth of 0.0 Å for In and 0.2 Å for As", "hse06_gap_eV": 0.29, "r2scan_rvv10_gap_without_spin_orbit_coupling_eV": 0.12, "spin_orbit_coupling_included": true, "bare_ionisation_energy_eV": 4.78, "bare_electron_affinity_eV": 4.49}, "film": {"formula": "LiI", "space_group": "Fm-3m", "lattice_lengths_A": [5.97, 5.97, 5.97], "face": "(100)", "cells_in_the_ending": 1, "outer_planes_before_relaxing": "LiI, LiI at 3.0 Å", "on_the_relaxed_bare_face": "each element's outermost atom lies at a depth of 0.0 Å for I and 0.3 Å for Li", "note": "The lattice lengths are the unstrained crystal's, and the bare levels the strained film's.", "hse06_gap_eV": 4.96, "r2scan_rvv10_gap_without_spin_orbit_coupling_eV": 4.96, "spin_orbit_coupling_included": true, "bare_ionisation_energy_eV": 6.11, "bare_electron_affinity_eV": 1.14}, "fit": "2 cells of LiI(100) on 2 of InAs(100), with [010] along [001], in 37.1 Å² and 60 atoms; the film is strained by +2.0% and +2.0% in the plane and −1.1% along its normal", "values": {"valence_offset_eV": -1.7, "conduction_offset_eV": 2.97, "work_of_separation_J_per_m2": 0.53, "shortest_distance_across_A": 2.72, "interface_dipole_eV": -0.37, "alignment": "straddling (type I), with the lower conduction edge in InAs and the higher valence edge in InAs"}, "standard_errors": {}, "definitions": {"valence_offset_eV": "The film's valence edge less the substrate's.", "conduction_offset_eV": "The film's conduction edge less the substrate's.", "work_of_separation_J_per_m2": "The energy to part the interface into two relaxed slabs, with the film still strained.", "shortest_distance_across_A": "The shortest distance between an atom of the substrate and one of the film.", "interface_dipole_eV": "How far joining raises the film's levels against the substrate's, from where a common vacuum level puts them."}, "search": ["the learned potential PET-MAD, with D3's dispersion, relaxed 32 placings of 2 pairs of endings, and has a work of separation of 0.56 J/m² for this one", "InAs(100) is made neutral by a partly filled outer plane, and ends, before relaxing and in 2 cells of its face, in In, As₂ at 1.5 Å", "LiI ends, before relaxing and in one cell of its face, in LiI, LiI at 3.0 Å"], "other_endings": ["in the same DFT with InAs ending in As, In₂ at 1.5 Å, which ranks 0.62 J/m² behind: valence offset −0.26 eV, conduction offset +4.41 eV, dipole −0.08 eV and work of separation 0.26 J/m², with a bare ionisation energy of 5.93 eV for InAs and Li–As nearest across (its joined cell's furthest atom, of As, moved 0.79 Å)"], "bonding": "shortest distance across 2.72 Å (Li–As, the film's atom first); contacts within 1.17 times their covalent radii and 0.7 Å of both atoms' shortest: Li–As 5.4 per nm² at 2.72 Å, I–In 5.4 per nm² at 3.21 Å", "structure": {"cell_A": [[4.305, 4.305, 0.0], [-4.305, 4.305, 0.0], [0.0, 0.0, 56.0]], "symbols": "In As As In In As As In In As As In In As As In In As As In In As As In In As As In In As As In Li I Li I Li I Li I Li I Li I Li I Li I Li I Li I Li I Li I Li I Li I", "substrate_atoms": 32, "positions_from_the_learned_potential_A": [[-4.3, 4.3, 7.0], [1.82, 4.31, 7.13], [-1.81, 4.31, 7.13], [2.15, 2.16, 8.73], [-2.15, 2.15, 8.73], [-0.0, 2.15, 10.26], [0.0, 6.46, 10.26], [4.3, 4.3, 11.77], [-0.0, 4.3, 11.77], [2.15, 4.3, 13.3], [-2.15, 4.3, 13.3], [2.15, 2.15, 14.82], [-2.15, 2.15, 14.82], [-0.0, 2.15, 16.34], [0.0, 6.46, 16.34], [-4.3, 4.3, 17.86], [0.0, 4.3, 17.86], [2.15, 4.3, 19.38], [-2.15, 4.3, 19.38], [2.15, 2.15, 20.91], [2.15, 6.46, 20.91], [0.0, 2.15, 22.43], [0.0, 6.46, 22.43], [-4.3, 4.3, 23.95], [0.0, 4.3, 23.95], [2.14, 4.3, 25.46], [-2.14, 4.3, 25.46], [-2.15, 6.45, 26.99], [2.15, 6.45, 26.99], [-0.0, 1.82, 28.55], [-0.0, 6.78, 28.55], [0.0, 4.3, 29.0], [-0.0, 6.45, 48.75], [2.15, 4.3, 49.0], [2.16, 4.31, 46.09], [-0.01, 6.45, 45.97], [-0.01, 6.45, 43.09], [2.14, 4.3, 43.09], [2.14, 4.3, 40.13], [-0.01, 6.45, 40.13], [-0.01, 6.45, 37.18], [2.14, 4.3, 37.18], [2.07, 4.3, 34.32], [-0.01, 6.48, 34.24], [-0.01, 6.77, 31.27], [2.09, 4.29, 31.41], [-0.0, 2.15, 48.75], [-2.16, 4.3, 49.0], [-2.15, 4.31, 46.09], [-0.01, 2.14, 45.97], [-0.01, 2.15, 43.09], [-2.16, 4.3, 43.09], [-2.16, 4.3, 40.13], [-0.01, 2.15, 40.13], [-0.01, 2.15, 37.18], [-2.16, 4.3, 37.18], [-2.08, 4.28, 34.32], [-0.01, 2.11, 34.24], [-0.01, 1.81, 31.27], [-2.09, 4.3, 31.41]], "relaxed_positions_A": [[-4.3, 4.3, 7.0], [1.82, 4.31, 7.13], [-1.81, 4.31, 7.13], [2.15, 2.16, 8.73], [-2.15, 2.15, 8.73], [-0.0, 2.15, 10.26], [0.0, 6.46, 10.26], [4.3, 4.3, 11.77], [0.0, 4.3, 11.77], [2.15, 4.3, 13.3], [-2.15, 4.3, 13.3], [2.15, 2.15, 14.82], [-2.15, 2.15, 14.82], [0.0, 2.15, 16.34], [0.0, 6.46, 16.34], [-4.3, 4.3, 17.86], [0.0, 4.3, 17.86], [2.15, 4.3, 19.38], [-2.15, 4.3, 19.38], [2.15, 2.15, 20.91], [2.15, 6.46, 20.91], [0.0, 2.15, 22.43], [0.0, 6.46, 22.43], [-4.3, 4.3, 23.95], [0.0, 4.3, 23.95], [2.14, 4.3, 25.46], [-2.14, 4.3, 25.46], [-2.15, 6.45, 26.99], [2.15, 6.45, 26.99], [-0.0, 1.82, 28.56], [-0.0, 6.78, 28.56], [-0.0, 4.3, 28.97], [0.0, 6.45, 48.81], [2.15, 4.29, 49.06], [2.16, 4.31, 46.16], [-0.01, 6.45, 46.03], [-0.01, 6.45, 43.15], [2.15, 4.3, 43.15], [2.15, 4.3, 40.19], [-0.01, 6.45, 40.19], [-0.01, 6.45, 37.24], [2.15, 4.3, 37.24], [2.07, 4.3, 34.33], [-0.0, 6.48, 34.29], [-0.0, 6.76, 31.28], [2.08, 4.3, 31.42], [0.0, 2.15, 48.81], [-2.15, 4.29, 49.06], [-2.14, 4.31, 46.16], [-0.01, 2.14, 46.03], [-0.01, 2.14, 43.15], [-2.16, 4.3, 43.15], [-2.16, 4.3, 40.19], [-0.01, 2.14, 40.19], [-0.01, 2.14, 37.24], [-2.16, 4.3, 37.24], [-2.08, 4.29, 34.33], [-0.0, 2.11, 34.29], [-0.01, 1.83, 31.28], [-2.09, 4.3, 31.42]], "largest_force_eV_per_A": 0.034}, "notes_on_the_results": {"warnings": ["InAs's bare levels, and so the dipole, are those of its partly filled plane, and may be far from a real surface's. So may the line-up, where the crystals hardly bond.", "r²SCAN all but closes InAs's gap, so its edges are less sure.", "Alone, the slab of InAs has rearranged, moving an atom of In by 1.2 Å, much as in the joined cell. Its bare levels are that slab's, and the work is measured against it."]}, "run_times": ["structure search with the learned potential PET-MAD and D3 (60 atoms): 91 s on 16 vCPUs (Intel Xeon).", "r²SCAN+rVV10 potentials and edges of a bulk crystal in our DFT code, 2 runs (2 atoms): 4 s each on 16 vCPUs (AMD EPYC).", "HSE06 band edges of a bulk crystal in our DFT code, 2 runs (2 atoms): 6 s each on 16 vCPUs (AMD EPYC).", "r²SCAN+rVV10 relaxation of a slab in our DFT code, 5 runs (28 to 60 atoms): 38 to 245 s each on 16 vCPUs (AMD EPYC, Intel Xeon).", "r²SCAN+rVV10 single point of a slab in our DFT code, 5 runs (28 to 60 atoms): 21 to 116 s each on 16 vCPUs (AMD EPYC, Intel Xeon)."]}